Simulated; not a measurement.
{"property": "binding of a point defect to a dislocation", "host": "Ru", "host_structure": "hcp", "dislocation": "basal ⟨a⟩ edge dislocation", "burgers_vector": "1/3⟨11-20⟩, 2.69 Å long", "line": "⟨1-100⟩", "glide_plane": "(0001)", "defect": "interstitial B", "series": ["Interstitials at the basal ⟨a⟩ edge dislocation in Ru, by defect", "Interstitial B at the dislocations of Ru, by dislocation", "Interstitial B at the basal ⟨a⟩ edge dislocation in hcp elements, by host"], "definition": "The defect's energy in the perfect crystal less that at its best place found at the core, each over the same cell without it, so that a positive value means attraction. The defect is defined by the atoms added and removed, and may take any shape.", "cell": "A periodic cell of 744 atoms, 9.3 Å long along the line, has two straight dislocations of opposite sign. Each lies 23 Å from the nearest other, and the cell was strained to cancel its mean normal stresses across the line, which leaves shear stresses of up to 1.7 GPa. Like dislocations repeat every 42 Å on a glide plane, which makes a split or spread core narrower than a lone one. One dislocation takes the defect.", "method": "Plane-wave PAW DFT in our DFT code, at 0 K, with no vibrations or spin–orbit coupling. Every run has a cutoff of 330 eV (the middle of its fade, and below the program's default for many elements), with our DFT code's larger frozen core for Ru, and Gaussian smearing of 0.25 eV. PBEsol relaxed the structures, at its own lattice. The values in r²SCAN and RPBE are single points on those, scaled to each one's own volume. Each supercell's energy follows our DFT code's search for lower electronic states, magnetic ones included. The reference is a perfect supercell of 256 atoms with the same length along the line. Forces are under 0.02 eV/Å, with the atoms over 11 Å across the line from the defect held, on a 1×1×2 k-mesh that is shifted by a quarter step. Half-shifted meshes of 2×3×7 and 3×3×7 in the two cells, run from the same moments with no new search, change PBEsol's binding by +0.00 eV, which is added to each method's value. They also decide between places within 0.08 eV.", "search": "At the core the learned potential PET-MAD made 72 relaxations, from unlike hollows and other places and from random leaps. DFT relaxed 3 structures: the lowest of those. The perfect crystal was searched likewise, with 1 in DFT.", "known_errors": "This kind of calculation narrowly missed its check against measurements. r²SCAN gave 9 of 13 bindings within a factor of 1.5 (median error 18%), while H in Al, N in Fe, O in Ta and Ag in Al were 36 to 70% too weak. Differences between like cases had 13 of 16 signs right, but a median error of 53%, where 50% was allowed. That covers only the hosts Al, Fe, Ni, Cu, Ag, Ta and W. In a test with embedded-atom potentials, this cell bound a vacancy 35% more strongly in Mg and 9% more strongly in Zr than a cell over twice as wide. In 5 DFT repeats, a line at least half as long again changed the binding by 0.015 eV (3%) on average. In 11 random cases, a search twice as wide and from another seed changed none by over 0.03 eV (3%). On nine bindings in Al, Cu, Mo and W, eight of them in smaller cells, r²SCAN in VASP differed by 0.012 eV (2%) on average, and by at most 0.035 eV (9%). On 27 in Al, Nb and Ta it differed by 0.029 eV (4%) on average, and most for Fe, whose moments differed too: by 0.12 eV (14%) in Ta, and by 0.23 eV in Nb, where our DFT code found no binding. In 58 tests of r²SCAN, PBEsol and RPBE on small cells, these settings gave forces within 0.5% of those at 600 eV with the default cores.", "binding_energy_eV": {"PBEsol": 2.19, "r²SCAN": 2.24, "RPBE": 1.96}, "agreement": "All find attraction. They span 0.28 eV, or 13% of their mean size.", "by_place": {"about": "PBEsol's binding at each unlike place that it relaxed, on the relaxations' mesh, plus the finer meshes' change of the best place's binding. So the other rows can be 0.1 eV off.", "columns": ["x from the core's middle (Å)", "y", "the clean site's volume (% over the crystal's)", "nearest atoms", "binding (eV)"], "rows": [[-1.1, 2.2, 8.5, "7 Ru at 2.10–2.36 Å", 2.19], [-1.1, 1.2, 4.6, "6 Ru at 2.02–2.31 Å", 2.19], [0.3, 2.4, 7.5, "6 Ru at 2.05–2.31 Å", 2.05]]}, "structures_in_PBEsol": {"about": "Of the main states. Atoms are given in Å from the guest, with z along the line, and at the core y normal to (0001). The crystal's nearest neighbours are 2.66 Å apart. An interstitial's clean site is the six nearest atoms of the clean cell. A Löwdin charge depends on its basis, and suits only a comparison of the two places.", "clean_core": {"atoms_unlike_the_crystal's_by_common_neighbour_analysis_in_4.66_ang_of_line": {"fcc": 4, "other": 10}}, "at_the_core": {"ang_from_the_core's_middle": 2.5, "side": "away from the extra half-plane (stretched)", "clean_site's_Voronoi_volume_percent_over_the_crystal's": 8.5, "nearest_atoms": "7 Ru at 2.10–2.36 Å", "host_atoms_that_moved_over_0.3_bonds": 0, "Lowdin_charge_e": -0.77, "moment_added_to_the_cell_muB": 0.0, "atoms": ["B 0.00 0.00 0.00", "Ru 0.02 -0.51 2.04", "Ru 1.90 -0.55 -0.85", "Ru -1.88 -0.53 -0.92", "Ru 0.00 1.55 -1.60", "Ru -1.49 1.57 0.72", "Ru 1.52 1.56 0.75", "Ru 0.05 -2.34 0.32", "Ru 0.37 -0.50 -3.13", "Ru -1.16 -2.73 -1.92", "Ru -3.22 -0.39 1.43", "Ru 0.00 1.68 3.15", "Ru 1.27 -2.76 -1.90", "Ru 3.24 -0.48 1.48", "Ru -2.41 -2.70 0.52", "Ru 2.51 -2.76 0.47", "Ru 2.99 1.67 -1.62", "Ru -2.97 1.69 -1.66", "Ru 0.01 3.67 1.45"]}, "in_the_perfect_crystal": {"nearest_atoms": "6 Ru at 2.01 Å", "host_atoms_that_moved_over_0.3_bonds": 0, "Lowdin_charge_e": -0.7, "moment_added_to_the_cell_muB": 0.0, "atoms": ["B 0.00 0.00 0.00", "Ru 1.44 -1.13 0.83", "Ru 0.00 1.13 1.67", "Ru -1.44 -1.13 0.83", "Ru 1.44 1.13 -0.83", "Ru -1.44 1.13 -0.83", "Ru 0.00 -1.13 -1.67", "Ru 0.00 -1.08 3.13", "Ru 0.00 1.08 -3.13", "Ru 2.72 -1.07 -1.57", "Ru -2.72 1.07 1.57", "Ru 2.72 1.08 1.57", "Ru -2.72 -1.08 -1.57", "Ru 1.36 -3.21 -0.78", "Ru 0.00 -3.21 1.57", "Ru 0.00 3.21 -1.57", "Ru -1.36 3.21 0.78", "Ru -1.36 -3.21 -0.78", "Ru 1.36 3.21 0.78"]}}, "run_times": ["PBEsol relaxation of the host alone in the dipole's cell, with a search for lower electronic states, in our DFT code (744 atoms): 293 s on one H200.", "a search of a defect's sites and shapes, with the learned potential PET-MAD, 2 runs (256 to 744 atoms): 407 to 436 s each on 16 vCPUs (AMD EPYC).", "PBEsol relaxation of the defect in the dipole's cell, with a search for lower electronic states, in our DFT code, 3 runs (745 atoms): 204 to 219 s each on one H200.", "PBEsol single point of the host alone in the dipole's cell, on a finer mesh, in our DFT code (744 atoms): 172 s on one H200.", "PBEsol single point of the defect in the dipole's cell, on a finer mesh, in our DFT code, 2 runs (745 atoms): 181 to 182 s each on one H200.", "r²SCAN single point of the defect in the dipole's cell, with a search for lower electronic states, in our DFT code (745 atoms): 359 s on one H200.", "r²SCAN single point of the host alone in the dipole's cell, with a search for lower electronic states, in our DFT code (744 atoms): 313 s on one H200.", "RPBE single point of the defect in the dipole's cell, with a search for lower electronic states, in our DFT code (745 atoms): 211 s on one H100.", "RPBE single point of the host alone in the dipole's cell, with a search for lower electronic states, in our DFT code (744 atoms): 185 s on one H200.", "PBEsol relaxation of the host alone in the perfect supercell, with a search for lower electronic states, in our DFT code (256 atoms): 671 s on 16 vCPUs (AMD EPYC).", "PBEsol relaxation of the defect in the perfect supercell, with a search for lower electronic states, in our DFT code (257 atoms): 559 s on 16 vCPUs (AMD EPYC).", "PBEsol single point of the host alone in the perfect supercell, on a finer mesh, in our DFT code (256 atoms): 28 s on one H200.", "PBEsol single point of the defect in the perfect supercell, on a finer mesh, in our DFT code (257 atoms): 34 s on one H200.", "r²SCAN single point of the defect in the perfect supercell, with a search for lower electronic states, in our DFT code (257 atoms): 1,053 s on 16 vCPUs (AMD EPYC).", "r²SCAN single point of the host alone in the perfect supercell, with a search for lower electronic states, in our DFT code (256 atoms): 1,040 s on 16 vCPUs (AMD EPYC).", "RPBE single point of the defect in the perfect supercell, with a search for lower electronic states, in our DFT code (257 atoms): 565 s on 16 vCPUs (AMD EPYC).", "RPBE single point of the host alone in the perfect supercell, with a search for lower electronic states, in our DFT code (256 atoms): 582 s on 16 vCPUs (AMD EPYC)."]}